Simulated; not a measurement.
{"subject": "Diffusion of O along the coincidence interface of Cu(111) with Ru(0001)", "series": ["Solutes and the host's own atoms diffusing along the coincidence interface of Cu(111) with Ru(0001), in which the moving element changes", "Diffusion of O along interfaces of Cu (fcc), in which the liner or cap changes"], "method": "Plane-wave PAW r²SCAN, at a cutoff of 540 eV, with no spin–orbit coupling, zero-point energy, tunnelling or entropy. The periodic cell has 139 sites and one defect, 9.1 Å from its images. Its size is fixed, as are the atoms at its second interface, 14.7 Å away through the Cu and 8.7 Å on the other side. The perfect crystal's cell has 108 sites, and meshes that are about as dense. A learned potential proposed the defect's forms and the hops between them, some of several atoms at once, from 4.5 Å into the Cu, where heights are negative, to 1.0 Å beyond the interface. The guest wasn't tried on the sites of the Ru or inside that, where it may lie lower. An optimiser of ours then relaxed on r²SCAN's forces the forms that might be lowest, and the forms and saddles of the lowest routes, aiming at 0.03 eV/Å, on 6 k-points and with a Gaussian smearing of 0.25 eV. Those runs had no spin. Hops in which atoms pass from site to site in a ring round the cell were left out. Each relaxed hop was traced from end to end, in steps that move no atom by more than about 1 Å, so a short one may have no points but its ends and its top. No frequencies were calculated. Each energy is a single point on 35 k-points, with a search for lower electronic states, extrapolated from a smearing of 0.15 eV. There the program solves a few k-points and interpolates to the rest, and the search's trials take a coarser mesh. The other methods are such single points on r²SCAN's deciding structures, on 35 k-points, scaled to their own volume of Cu: PBEsol (510 eV, lengths × 0.9964) and RPBE (510 eV, lengths × 1.0269). Lengths, charges and moments are r²SCAN's. A route is a chain of hops that carries O on without end, at least partly along the named direction, and its migration barrier is its highest point over that defect's lowest form. Each activation energy counts from the lowest state in its own cell, so where the interface binds the mover it can have a higher one than the crystal and still carry more. An activation energy adds the cost of forming that defect from the lowest state of O in the same cell, with the host's atoms taken from or given to the perfect crystal. O was made to travel only as an interstitial.", "known_errors": "In random cases without a gap, a second search, twice as hard and on another potential, changed the easiest direction's value by 0.03 eV on average (2% of the mean value), and by over 0.1 eV in 4 of 32, and the other direction's by 0.02 eV on average (1% of the mean value), and by over 0.1 eV in 3 of 32. In tests, mostly of metals' grain boundaries, a new search in a cell of about twice the area changed the easiest direction's value by 0.15 eV on average (8% of the mean value), and by over 0.1 eV in 7 of 12, and the other direction's by 0.13 eV on average (6% of the mean value), and by over 0.1 eV in 3 of 11. One ordered boundary or interface at 0 K isn't a real one, which is more disordered and has many routes.", "lab_check": "This sort missed its lab check, of activation energies along wires' interfaces. Differences between liners or caps were off by 0.39 eV, or 128% of their measured size. Real liners and caps are often amorphous, and ours are crystals.", "clean_interface": {"method": "r²SCAN", "surface_cells_of_wire_and_partner": [13, 12], "angle_between_their_shortest_lattice_vectors_deg": 16.1, "wire_strain_percent": 0, "partner_principal_strains_percent": [-2.7, -2.7], "wire_thickness_A": 14.7, "partner_thickness_A": 8.7, "wire_atoms_in_a_full_layer": 13, "wire_atoms_added_at_the_interface": 0, "wires_outer_layers": [{"atoms": 13, "spacing_from_the_partners_first_layer_A": 2.29}], "pairs_across_the_interface": {"Cu-Ru": {"shortest_A": 2.47, "within_3.34_A": {"pairs_per_nm2": 58.4, "mean_A": 2.85}}}, "work_of_separation_J_m2": 3.27, "work_of_parting_one_layer_within_the_wire_J_m2": 3.22, "found_by": "learned potentials' searches over translations and the number of the wire's atoms, with the lowest forms relaxed in r²SCAN. The orientation and termination were chosen, and the interface was kept sharp."}, "doubts": ["Some of these results are doubtful; see the notes after them."], "in_the_perfect_crystal": [{"defect": "O on a site", "searched": {"PET-MAD": {"starts": 5, "forms": 1}, "r²SCAN": {"forms": 1}}, "forms": [{"form": "A", "O": {"neighbours_A": {"Cu": [2.0, 2.0, 2.0, 2.0]}, "next_atom_beyond_those_A": 2.66, "Voronoi_volume_A3": 10.8, "from_the_nearest_Cu_site_A": 0.98, "Bader_charge_e": -1.06}, "over_the_lowest_form_eV": {"r²SCAN": 0.0}}], "lowest_form_over_the_lowest_state_of_O_here_eV": {"r²SCAN": 0.28, "PBEsol": 0.25, "RPBE": 0.21}}, {"defect": "O as an interstitial", "searched": {"PET-MAD": {"starts": 23, "forms": 2, "paths": 8}, "r²SCAN": {"forms": 2, "paths": 1}}, "forms": [{"form": "A", "O": {"neighbours_A": {"Cu": [1.96, 1.96, 1.96, 1.97, 1.97, 1.97]}, "next_atom_beyond_those_A": 3.13, "Voronoi_volume_A3": 7.6, "Bader_charge_e": -1.17}, "over_the_lowest_form_eV": {"r²SCAN": 0.0}}, {"form": "B", "O": {"neighbours_A": {"Cu": [1.85, 1.85, 1.85, 1.85]}, "next_atom_beyond_those_A": 2.99, "Voronoi_volume_A3": 9.1, "Bader_charge_e": -1.09}, "over_the_lowest_form_eV": {"r²SCAN": 0.46}}], "lowest_form_over_the_lowest_state_of_O_here_eV": {"r²SCAN": 0.0, "PBEsol": 0.0, "RPBE": 0.0}, "main_hops": [{"hop": 1, "between_forms": ["A", "B"], "atoms_that_move_A": [["O", 1.54]], "O_at_the_top": {"neighbours_A": {"Cu": [1.84, 1.84, 1.85, 2.1]}, "next_atom_beyond_those_A": 2.49, "Voronoi_volume_A3": 8.6, "Bader_charge_e": -1.1}, "top_over_its_two_ends_eV": {"r²SCAN": [0.59, 0.14]}, "top_over_the_lowest_form_eV": {"r²SCAN": 0.59}}], "lowest_route_in_any_direction": {"hops_in_a_repeat": 2, "repeat_A": 2.53, "highest_hop": 1, "migration_barrier_eV": {"r²SCAN": 0.59, "PBEsol": 0.57, "RPBE": 0.47}}}], "at_the_interface": [{"defect": "O on a site", "searched": {"PET-MAD": {"starts": 26, "forms": 13}, "r²SCAN": {"forms": 2}}, "forms": [{"form": "A", "O": {"height_A": -0.32, "neighbours_A": {"Cu": [2.06, 2.09], "Ru": [2.06, 2.08, 2.13]}, "next_atom_beyond_those_A": 2.83, "Voronoi_volume_A3": 11.3, "from_the_nearest_Cu_site_A": 1.07, "Bader_charge_e": -1.01}, "over_the_lowest_form_eV": {"r²SCAN": 0.0}}], "lowest_form_over_the_lowest_state_of_O_here_eV": {"r²SCAN": 0.32, "PBEsol": 0.34, "RPBE": 0.38}}, {"defect": "O as an interstitial", "searched": {"PET-MAD": {"starts": 105, "forms": 39, "paths": 394}, "r²SCAN": {"forms": 8, "paths": 8, "further_tops_looked_at": 6}}, "forms": [{"form": "A", "O": {"height_A": -0.08, "neighbours_A": {"Cu": [2.0, 2.07, 2.15], "Ru": [2.0, 2.02, 2.03]}, "next_atom_beyond_those_A": 3.02, "Voronoi_volume_A3": 8.9, "Bader_charge_e": -1.05}, "over_the_lowest_form_eV": {"r²SCAN": 0.0}}, {"form": "B", "O": {"height_A": -0.02, "neighbours_A": {"Cu": [1.94, 2.01], "Ru": [1.97, 2.0, 2.0]}, "next_atom_beyond_those_A": 2.51, "Voronoi_volume_A3": 8.8, "Bader_charge_e": -1.04}, "atoms_between_sites": ["Cu", "O"], "over_the_lowest_form_eV": {"r²SCAN": 0.42}}, {"form": "C", "O": {"height_A": -0.23, "neighbours_A": {"Cu": [1.93, 2.04, 2.05], "Ru": [2.05, 2.08, 2.15]}, "next_atom_beyond_those_A": 2.98, "Voronoi_volume_A3": 8.9, "Bader_charge_e": -1.07}, "atoms_between_sites": ["Cu", "O"], "host_atoms_well_off_their_sites": 1, "over_the_lowest_form_eV": {"r²SCAN": 0.44}}, {"form": "D", "O": {"height_A": -0.02, "neighbours_A": {"Cu": [1.9, 2.16, 2.38], "Ru": [1.96, 1.98, 2.03]}, "next_atom_beyond_those_A": 2.9, "Voronoi_volume_A3": 9.0, "Bader_charge_e": -1.03}, "atoms_between_sites": ["Cu", "O"], "host_atoms_well_off_their_sites": 1, "over_the_lowest_form_eV": {"r²SCAN": 0.49}}, {"form": "E", "O": {"height_A": -0.23, "neighbours_A": {"Cu": [1.97, 1.98, 1.99], "Ru": [2.09, 2.09, 2.09]}, "next_atom_beyond_those_A": 3.0, "Voronoi_volume_A3": 8.5, "Bader_charge_e": -1.08}, "over_the_lowest_form_eV": {"r²SCAN": 0.71}}, {"form": "F", "O": {"height_A": -0.24, "neighbours_A": {"Cu": [1.89, 2.01, 2.14], "Ru": [2.01, 2.13, 2.14]}, "next_atom_beyond_those_A": 2.75, "Voronoi_volume_A3": 8.7, "Bader_charge_e": -1.08}, "over_the_lowest_form_eV": {"r²SCAN": 0.83}}], "lowest_form_over_the_lowest_state_of_O_here_eV": {"r²SCAN": 0.0, "PBEsol": 0.0, "RPBE": 0.0}, "main_hops": [{"hop": 1, "between_forms": ["D", "F"], "atoms_that_move_A": [["O", 1.28]], "O_at_the_top": {"height_A": -0.24, "neighbours_A": {"Cu": [1.89, 2.01, 2.14], "Ru": [2.01, 2.13, 2.14]}, "next_atom_beyond_those_A": 2.75, "Voronoi_volume_A3": 8.7, "Bader_charge_e": -1.08}, "top": "Its higher end, as no barrier was found between the two.", "top_over_its_two_ends_eV": {"r²SCAN": [0.34, 0.0]}, "top_over_the_lowest_form_eV": {"r²SCAN": 0.83}}, {"hop": 2, "between_forms": ["F", "B"], "atoms_that_move_A": [["O", 1.54]], "O_at_the_top": {"height_A": -0.32, "neighbours_A": {"Cu": [1.92, 1.96, 1.99], "Ru": [2.01, 2.03]}, "next_atom_beyond_those_A": 2.57, "Voronoi_volume_A3": 8.6, "Bader_charge_e": -1.07}, "top_over_its_two_ends_eV": {"r²SCAN": [0.05, 0.46]}, "top_over_the_lowest_form_eV": {"r²SCAN": 0.88}}, {"hop": 3, "between_forms": ["B", "C"], "atoms_that_move_A": [["O", 1.61]], "O_at_the_top": {"height_A": -0.35, "neighbours_A": {"Cu": [1.87, 1.93, 2.19], "Ru": [1.99, 2.09]}, "next_atom_beyond_those_A": 2.62, "Voronoi_volume_A3": 9.1, "Bader_charge_e": -1.07}, "top_over_its_two_ends_eV": {"r²SCAN": [0.6, 0.58]}, "top_over_the_lowest_form_eV": {"r²SCAN": 1.02}}, {"hop": 4, "between_forms": ["E", "D"], "atoms_that_move_A": [["O", 1.67], ["Cu", 0.84]], "O_at_the_top": {"height_A": -0.23, "neighbours_A": {"Cu": [1.87, 2.06, 2.13], "Ru": [1.98, 2.02]}, "next_atom_beyond_those_A": 2.43, "Voronoi_volume_A3": 8.8, "Bader_charge_e": -1.05}, "top_over_its_two_ends_eV": {"r²SCAN": [0.34, 0.56]}, "top_over_the_lowest_form_eV": {"r²SCAN": 1.05}}], "lowest_route_along_[-101]": {"hops_in_a_repeat": 12, "repeat_A": {"[-101]": 2.53, "[1-21]": 8.76}, "highest_hop": 4, "migration_barrier_eV": {"r²SCAN": 1.05, "PBEsol": 1.05, "RPBE": 0.91}}, "lowest_route_along_[1-21]": {"hops_in_a_repeat": 12, "repeat_A": {"[-101]": 2.53, "[1-21]": 8.76}, "highest_hop": 4, "migration_barrier_eV": {"r²SCAN": 1.05, "PBEsol": 1.05, "RPBE": 0.91}}}], "result": {"in the perfect crystal": {"carried_in_r²SCAN_by": "O as an interstitial", "activation_energy_eV": {"r²SCAN": 0.59, "PBEsol": 0.57, "RPBE": 0.47}}, "along [-101]": {"carried_in_r²SCAN_by": "O as an interstitial", "activation_energy_eV": {"r²SCAN": 1.05, "PBEsol": 1.05, "RPBE": 0.91}}, "along [1-21]": {"carried_in_r²SCAN_by": "O as an interstitial", "activation_energy_eV": {"r²SCAN": 1.05, "PBEsol": 1.05, "RPBE": 0.91}}, "segregation_energy_eV_negative_if_bound": {"r²SCAN": -0.81, "PBEsol": -0.91, "RPBE": -0.86}, "easiest_top_over_the_lowest_state_in_the_perfect_crystal_eV": {"r²SCAN": 0.24, "PBEsol": 0.15, "RPBE": 0.06}, "easiest_direction_less_the_perfect_crystal_eV": {"r²SCAN": 0.45, "PBEsol": 0.48, "RPBE": 0.45}, "agreement": "The methods agree on the sign. In r²SCAN, PBEsol and RPBE the activation energy is higher along the interface. They span 0.03 eV, or 6% of the largest.", "with_the_segregation_energy_counted": {"about": "That difference plus the segregation energy is the change in the activation energy of the flux of O, while it's dilute and in equilibrium with the perfect crystal. A strongly bound one soon fills its sites, and then gains less.", "easiest_direction_less_the_perfect_crystal_eV": {"r²SCAN": -0.36, "PBEsol": -0.43, "RPBE": -0.41}, "agreement": "The methods agree on the sign. In r²SCAN, PBEsol and RPBE that flux has a lower activation energy along the interface. They span 0.07 eV, or 16% of the largest."}, "log10_rates": {"about": "The common logarithm of (kT/h) exp(−E/kT), per second, with that activation energy as E. The prefactor is assumed, and entropies and correlation are left out, so it may be off by a few powers of ten.", "at_100_C": {"easiest direction": {"r²SCAN": -1.3, "PBEsol": -1.3, "RPBE": 0.6, "spread": 1.9}, "perfect crystal": {"r²SCAN": 4.9, "PBEsol": 5.2, "RPBE": 6.5, "spread": 1.6}}, "at_400_C": {"easiest direction": {"r²SCAN": 5.3, "PBEsol": 5.3, "RPBE": 6.3, "spread": 1.0}, "perfect crystal": {"r²SCAN": 8.7, "PBEsol": 8.9, "RPBE": 9.6, "spread": 0.9}}}}, "structures": {"of": "O as an interstitial, at the interface, relaxed in r²SCAN", "cell_A": [[8.8487, 2.1895, 0.0], [-6.3205, 6.5684, 0.0], [0.0, 0.0, 23.3596]], "interface_at_z_A": 11.68, "symbols": "Cu Cu Cu Cu Cu Cu Cu Cu Cu Cu Cu Cu Cu Ru Ru Ru Ru Ru Ru Ru Ru Ru Ru Ru Ru Cu Cu Cu Cu Cu Cu Cu Cu Cu Cu Cu Cu Cu Cu Cu Cu Cu Cu Cu Cu Cu Cu Cu Cu Cu Cu Cu Cu Cu Cu Cu Cu Cu Cu Cu Cu Cu Cu Cu Cu Cu Cu Cu Cu Cu Cu Cu Cu Cu Cu Cu Cu Cu Cu Cu Cu Cu Cu Cu Cu Cu Cu Cu Cu Cu Ru Ru Ru Ru Ru Ru Ru Ru Ru Ru Ru Ru Ru Ru Ru Ru Ru Ru Ru Ru Ru Ru Ru Ru Ru Ru Ru Ru Ru Ru Ru Ru Ru Ru Ru Ru Cu Cu Cu Cu Cu Cu Cu Cu Cu Cu Cu Cu Cu O", "lowest_form_A": [[6.8, 3.75, 21.5], [-3.46, 3.74, 21.6], [-4.78, 5.82, 21.5], [0.41, 1.44, 21.44], [-0.87, 3.7, 21.48], [-2.17, 5.87, 21.46], [3.01, 1.43, 21.48], [1.75, 3.52, 21.5], [0.4, 5.75, 21.46], [5.54, 1.46, 21.46], [4.34, 3.64, 21.6], [2.89, 5.7, 21.6], [1.63, 7.96, 21.48], [-6.3, 6.56, 19.22], [5.71, 5.42, 19.2], [6.29, 2.88, 19.21], [0.62, 6.95, 19.21], [3.18, 6.23, 19.2], [3.74, 3.63, 19.2], [-1.93, 7.63, 19.21], [1.25, 4.4, 19.21], [1.86, 1.82, 19.22], [-3.76, 5.81, 19.21], [-1.25, 5.08, 19.21], [-0.64, 2.51, 19.22], [8.04, 2.85, 0.17], [-2.1, 2.89, 0.22], [-3.37, 5.11, 0.23], [1.7, 0.7, 0.17], [0.41, 2.86, 0.17], [-0.86, 5.07, 0.19], [-2.07, 7.27, 0.18], [2.98, 2.86, 0.21], [1.66, 5.01, 0.22], [0.44, 7.22, 0.18], [5.54, 2.86, 0.22], [4.23, 5.06, 0.27], [2.95, 7.23, 0.21], [-5.85, 6.49, 2.24], [-0.81, 2.09, 2.24], [-2.08, 4.3, 2.27], [-3.33, 6.51, 2.26], [1.71, 2.11, 2.24], [0.43, 4.28, 2.25], [-0.81, 6.49, 2.24], [4.26, 2.12, 2.26], [2.98, 4.29, 2.28], [1.72, 6.47, 2.25], [6.8, 2.09, 2.25], [5.52, 4.29, 2.28], [4.25, 6.49, 2.28], [-2.05, 5.73, 4.31], [3.01, 1.36, 4.31], [1.73, 3.53, 4.31], [0.47, 5.72, 4.3], [5.54, 1.35, 4.3], [4.26, 3.54, 4.33], [3.01, 5.72, 4.32], [1.75, 7.91, 4.3], [6.8, 3.52, 4.32], [-3.31, 3.53, 4.34], [-4.56, 5.73, 4.32], [0.48, 1.34, 4.3], [-0.8, 3.52, 4.31], [-0.77, 4.95, 6.34], [-2.03, 7.17, 6.36], [3.01, 2.8, 6.38], [1.76, 4.96, 6.35], [0.5, 7.16, 6.33], [5.55, 2.78, 6.37], [4.28, 4.97, 6.4], [3.05, 7.16, 6.35], [8.09, 2.76, 6.36], [-2.03, 2.75, 6.39], [-3.28, 4.97, 6.39], [1.79, 0.59, 6.37], [0.49, 2.74, 6.36], [0.52, 4.13, 8.35], [-0.74, 6.37, 8.36], [4.25, 2.05, 8.4], [3.02, 4.24, 8.47], [1.82, 6.43, 8.36], [6.81, 2.02, 8.38], [5.54, 4.2, 8.47], [4.35, 6.41, 8.46], [-5.74, 6.42, 8.4], [-0.76, 1.97, 8.47], [-1.99, 4.16, 8.44], [-3.23, 6.39, 8.45], [1.78, 2.01, 8.47], [7.82, 3.3, 12.83], [4.61, 6.56, 12.83], [5.28, 4.02, 12.84], [-0.48, 8.1, 12.85], [2.18, 7.29, 12.82], [2.74, 4.68, 12.83], [3.37, 2.21, 12.83], [0.16, 5.39, 12.8], [0.8, 2.9, 12.82], [1.47, 0.36, 12.82], [-2.38, 6.23, 12.83], [-1.72, 3.66, 12.83], [2.52, 8.74, 14.94], [5.67, 5.46, 14.96], [6.31, 2.92, 14.95], [0.62, 6.92, 14.97], [3.15, 6.19, 14.94], [3.78, 3.65, 14.97], [-1.91, 7.66, 14.93], [1.24, 4.38, 14.92], [1.88, 1.82, 14.94], [-3.81, 5.83, 14.96], [-1.28, 5.1, 14.92], [-0.65, 2.55, 14.96], [7.79, 3.27, 17.12], [4.63, 6.55, 17.11], [5.25, 3.99, 17.11], [-0.44, 8.01, 17.09], [2.1, 7.29, 17.11], [2.72, 4.74, 17.13], [3.36, 2.17, 17.1], [0.2, 5.46, 17.08], [0.83, 2.92, 17.09], [-4.85, 6.92, 17.1], [-2.32, 6.19, 17.1], [-1.69, 3.64, 17.1], [1.88, 7.98, 10.32], [-3.23, 3.42, 10.59], [-0.65, 3.41, 10.53], [-4.49, 5.64, 10.56], [3.02, 1.16, 10.55], [-1.93, 5.52, 10.47], [5.42, 1.27, 10.32], [1.87, 3.44, 10.56], [4.27, 3.44, 10.56], [0.62, 5.5, 10.24], [6.76, 3.45, 10.53], [3.13, 5.71, 10.53], [0.53, 1.3, 10.58], [0.6, 6.97, 11.6]], "top_of_the_easiest_route_A": [[6.8, 3.75, 21.5], [-3.46, 3.74, 21.6], [-4.78, 5.82, 21.5], [0.41, 1.44, 21.44], [-0.87, 3.7, 21.48], [-2.17, 5.87, 21.46], [3.01, 1.43, 21.48], [1.75, 3.52, 21.5], [0.4, 5.75, 21.46], [5.54, 1.46, 21.46], [4.34, 3.64, 21.6], [2.89, 5.7, 21.6], [1.63, 7.96, 21.48], [-6.3, 6.56, 19.22], [5.71, 5.42, 19.2], [6.29, 2.88, 19.21], [0.62, 6.95, 19.21], [3.18, 6.23, 19.2], [3.74, 3.63, 19.2], [-1.93, 7.63, 19.21], [1.25, 4.4, 19.21], [1.86, 1.82, 19.22], [-3.76, 5.81, 19.21], [-1.25, 5.08, 19.21], [-0.64, 2.51, 19.22], [7.99, 2.79, 0.17], [-2.15, 2.82, 0.21], [-3.42, 5.05, 0.24], [1.66, 0.64, 0.17], [0.36, 2.8, 0.17], [-0.9, 5.0, 0.18], [-2.12, 7.2, 0.18], [2.94, 2.8, 0.21], [1.62, 4.95, 0.21], [0.4, 7.16, 0.18], [5.49, 2.79, 0.22], [4.18, 5.0, 0.27], [2.91, 7.17, 0.21], [-5.94, 6.36, 2.25], [-0.9, 1.97, 2.24], [-2.17, 4.17, 2.26], [-3.42, 6.39, 2.26], [1.62, 1.99, 2.24], [0.35, 4.17, 2.24], [-0.9, 6.36, 2.24], [4.16, 1.99, 2.26], [2.88, 4.17, 2.27], [1.63, 6.35, 2.26], [6.7, 1.97, 2.25], [5.43, 4.17, 2.28], [4.16, 6.38, 2.29], [-2.18, 5.53, 4.29], [2.87, 1.17, 4.3], [1.6, 3.36, 4.3], [0.34, 5.55, 4.3], [5.4, 1.17, 4.29], [4.13, 3.36, 4.31], [2.87, 5.55, 4.32], [1.62, 7.73, 4.31], [6.67, 3.34, 4.31], [-3.44, 3.35, 4.32], [-4.7, 5.55, 4.33], [0.35, 1.16, 4.31], [-0.92, 3.34, 4.3], [-0.93, 4.71, 6.35], [-2.21, 6.89, 6.31], [2.84, 2.54, 6.35], [1.59, 4.74, 6.34], [0.31, 6.93, 6.36], [5.37, 2.54, 6.34], [4.12, 4.74, 6.37], [2.86, 6.93, 6.38], [7.91, 2.53, 6.39], [-2.19, 2.53, 6.37], [-3.45, 4.72, 6.39], [1.6, 0.34, 6.4], [0.33, 2.52, 6.36], [0.33, 3.88, 8.38], [-0.98, 6.06, 8.39], [4.08, 1.64, 8.29], [2.84, 3.94, 8.39], [1.54, 6.14, 8.38], [6.56, 1.75, 8.44], [5.38, 3.94, 8.39], [4.11, 6.12, 8.45], [-6.03, 6.11, 8.47], [-0.95, 1.7, 8.46], [-2.19, 3.89, 8.44], [-3.49, 6.07, 8.48], [1.58, 1.7, 8.45], [7.82, 3.34, 12.83], [4.67, 6.64, 12.87], [5.33, 4.08, 12.85], [-0.36, 8.08, 12.82], [2.17, 7.35, 12.84], [2.69, 4.83, 12.91], [3.37, 2.23, 12.77], [0.22, 5.54, 12.85], [0.81, 2.96, 12.81], [1.5, 0.41, 12.82], [-2.31, 6.29, 12.82], [-1.7, 3.73, 12.83], [2.54, 8.79, 14.95], [5.7, 5.49, 14.96], [6.33, 2.95, 14.96], [0.64, 6.97, 14.94], [3.17, 6.23, 14.97], [3.8, 3.68, 15.0], [-1.89, 7.72, 14.92], [1.25, 4.4, 14.95], [1.9, 1.86, 14.92], [-3.78, 5.87, 14.95], [-1.26, 5.14, 14.93], [-0.63, 2.58, 14.96], [7.79, 3.28, 17.11], [4.65, 6.58, 17.13], [5.26, 4.01, 17.13], [-0.43, 8.02, 17.09], [2.11, 7.31, 17.1], [2.73, 4.76, 17.13], [3.36, 2.18, 17.1], [0.21, 5.49, 17.08], [0.84, 2.92, 17.12], [-4.84, 6.94, 17.1], [-2.31, 6.21, 17.07], [-1.68, 3.66, 17.1], [1.39, 7.56, 10.48], [-3.44, 3.17, 10.51], [-0.88, 3.06, 10.54], [-4.84, 5.37, 10.57], [2.81, 0.85, 10.57], [-2.24, 5.19, 10.54], [5.28, 0.73, 10.51], [1.64, 3.11, 10.44], [4.18, 2.82, 10.22], [0.29, 5.22, 10.39], [6.6, 3.13, 10.56], [2.7, 5.53, 10.41], [0.3, 0.95, 10.57], [3.89, 4.21, 11.45]]}, "notes_on_the_results": {"doubts": ["For O on a site, at the interface: the host can rebuild around it into a structure that is 0.06 eV lower in r²SCAN, at the relaxations' settings. That was set aside, so its forms here are only metastable.", "For O as an interstitial, at the interface: at its highest point in either direction the two sides have sheared by 0.5 Å, which one defect couldn't do to a wide interface, so that barrier may depend on the cell's width."]}, "run_times": ["search for forms and paths on the learned potential PET-MAD, 15 runs (108 to 140 atoms): 3 to 1,131 s each on 8 vCPUs (AMD EPYC, Intel Xeon).", "search for forms and paths on the learned potential PET-MAD (140 atoms): 2,015 s on 16 vCPUs (Intel Xeon).", "r²SCAN relaxations of forms, paths and saddles in the DFT code, 22 runs (139 to 140 atoms): 177 to 3,184 s each on 16 vCPUs (AMD EPYC, Intel Xeon).", "r²SCAN single point, with a search for lower electronic states, in the DFT code, 6 runs (108 to 139 atoms): 37 to 69 s each on one H100.", "PBEsol stresses of the perfect crystal, for its lattice, in the DFT code (1 atoms): 4 s on 16 vCPUs (AMD EPYC).", "PBEsol single point, with a search for lower electronic states, in the DFT code, 8 runs (108 to 140 atoms): 23 to 46 s each on one H100.", "RPBE stresses of the perfect crystal, for its lattice, in the DFT code (1 atoms): 5 s on 16 vCPUs (AMD EPYC).", "RPBE single point, with a search for lower electronic states, in the DFT code, 8 runs (108 to 140 atoms): 26 to 51 s each on one H100.", "r²SCAN single point, with a search for lower electronic states, in the DFT code, 11 runs (108 to 140 atoms): 441 to 5,397 s each on 16 vCPUs (AMD EPYC, Intel Xeon).", "r²SCAN relaxations of forms, paths and saddles in the DFT code, 4 runs (108 to 109 atoms): 211 to 590 s each on 8 vCPUs (AMD EPYC, Intel Xeon).", "PBEsol single point, with a search for lower electronic states, in the DFT code (108 atoms): 281 s on 16 vCPUs (AMD EPYC).", "RPBE single point, with a search for lower electronic states, in the DFT code (108 atoms): 298 s on 16 vCPUs (AMD EPYC)."]}